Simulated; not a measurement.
{"material": "P6₃/mmc Dy(10-11) on Pnma Sr₂Sn(101)", "family": "metals on semiconductors and insulators", "design": {"substrate": "Sr2Sn", "film": "Dy", "fit": 1}, "method": "One abrupt interface between two stoichiometric slabs in vacuum, at 0 K, with the film strained to the substrate. Indices are on the axes of each space group's standard setting. Each crystal was relaxed beforehand in r²SCAN+rVV10 in VASP. The learned potential PET-MAD ranked its faces and endings, and with D3 chose the arrangement, and but for magnetic metals and some other magnets set the film's thinning and inner displacements and each slab's far face, which DFT holds as they are. r²SCAN+rVV10 in our DFT code (PAW, 480 eV, dipole correction) relaxed up to 6 Å on each side of the interface, and the same atoms of each slab alone, for up to three pairs of endings. The values are those of the pair with the highest work of separation less the cost of its two cuts, which is the potential's less what the bare slabs gain in DFT. Band edges are those of the unstrained bulk crystals in HSE06, plus any spin–orbit shift from r²SCAN in VASP, lined up by the atoms' potentials in each slab's middle, and followed to the interface along any field there.", "check_against_measurements": {"summary": "The barriers were compared with published measurements on 249 pairs, whatever face was measured and with a pair's two barriers related by its measured gap, and were 0.45 eV off for electrons and 0.53 for holes (root mean square), with the largest misses on wide gaps. Their differences between two substrates under one metal beat predicting none, though for electrons only narrowly without the gaps of over 5 eV, but those between two metals on one substrate didn't: they were 0.44 eV off against 0.38, though 70% of those measured at 0.2 eV or more had the right sign. The works were compared with those of 62 pairs, mostly from liquid drops on ceramics or glass and then raised by 28% (the median by which the solid metals' calculated surface energies exceed their liquids' measured surface tensions), and were 0.76 J/m² too high on average, most of all on nitrides, SiC and diamond, and their differences were worse than predicting none (1.04 against 0.54 J/m²). The dipole is unchecked. Where two metals' barriers were calculated to differ by 0.65 eV or more, the measured difference was typically a third of that, so a ranking of metals is the calculation's, and may not hold in real contacts. The 25 electron barriers that were calculated at 0.6 eV or less, with 1.5 eV or more for holes, were 0.5 eV too low on average. About a fifth of the library was added after this comparison: most of its magnets, ordered alloys and semimetals, every crystal of over 24 atoms, and those with Pr, Nd or a noble gas. Eleven electron barriers with those metals, seven of them Cr's, were then 0.77 eV off, or 0.43 without Cr on BN, which was 2.2 eV too low. Three more were stopped unfinished.", "properties": {"electron barrier": {"bar": "missed, with an error in a change of substrate of 0.63 eV, against a bar of 0.40 and 1.31 for predicting no change", "least_change_taken_as_resolved": "0.65 eV"}, "hole barrier": {"bar": "missed, with an error in a change of substrate of 0.80 eV, against a bar of 0.40 and 1.71 for predicting no change", "least_change_taken_as_resolved": "0.8 eV"}}, "failed": {"a barrier's change between two metals on one substrate": "an error of 0.44 eV, against a bar of 0.40 and 0.38 for predicting no change", "work of separation": "an error in a change of 1.04 J/m², against a bar of 0.45 and 0.54 for predicting no change"}}, "known_limit": "Against measurements of liquid metals on crystals with a gap, this method's works of separation did worse than predicting no change. They are those of ideal, clean faces, and can be many times the measured ones, above all on diamond, SiC and nitrides. Where our DFT code holds a lanthanide's 4f shell in the core, it uses pslibrary's PAW files with an added f projector. That projector was set by agreement with VASP, so a repeat in VASP isn't wholly independent.", "warnings": ["The 4f electrons of Dy are held in the core, as for a trivalent atom, by pslibrary's PAW files with an added f projector that was set by agreement with VASP.", "Nothing tests how far the two crystals would react in time, or whether this interface could be grown. Other faces, endings or oxygen contents can give very different values."], "caution": "Some of these results are doubtful; see the notes after them.", "substrate": {"formula": "Sr2Sn", "space_group": "Pnma", "lattice_lengths_A": [8.388, 5.35, 10.078], "face": "(101)", "cells_in_the_ending": 1, "outer_planes_before_relaxing": "SrSn, Sr at 0.4 Å, Sr at 0.8 Å, Sn at 1.4 Å", "on_the_relaxed_bare_face": "each element's outermost atom lies at a depth of 0.0 Å for Sr and 0.3 Å for Sn", "hse06_gap_eV": 0.53, "r2scan_rvv10_gap_without_spin_orbit_coupling_eV": 0.47, "spin_orbit_coupling_included": true, "bare_ionisation_energy_eV": 3.13, "bare_electron_affinity_eV": 2.6}, "film": {"formula": "Dy", "space_group": "P6_3/mmc", "lattice_lengths_A": [3.62, 3.62, 5.563], "face": "(10-11)", "cells_in_the_ending": 1, "outer_planes_before_relaxing": "Dy, Dy at 0.5 Å, Dy at 2.7 Å", "note": "The lattice lengths are the unstrained crystal's, and the bare levels the strained film's.", "bare_work_function_eV": 3.25}, "fit": "6 cells of Dy(10-11) on 2 of Sr₂Sn(101), with [1-210] along [010], in 140.3 Å² and 156 atoms; the film is strained by +2.7% and −1.5% in the plane and −0.4% along its normal", "values": {"electron_barrier_eV": 0.03, "hole_barrier_eV": 0.5, "work_of_separation_J_per_m2": 1.45, "shortest_distance_across_A": 3.07, "interface_dipole_eV": 0.63}, "standard_errors": {"electron_barrier_eV": 0.2, "hole_barrier_eV": 0.2, "interface_dipole_eV": 0.2}, "definitions": {"electron_barrier_eV": "The substrate's conduction edge less the Fermi level.", "hole_barrier_eV": "The Fermi level less the substrate's valence edge.", "work_of_separation_J_per_m2": "The energy to part the interface into two relaxed slabs, with the film still strained.", "shortest_distance_across_A": "The shortest distance between an atom of the substrate and one of the film.", "interface_dipole_eV": "How far joining raises the film's levels against the substrate's, from where a common vacuum level puts them.", "standard_errors": "Rough allowances for tied endings, a field in a slab, charge in r²SCAN's bands or a semimetal's gap on the k-mesh. They aren't statistical, and leave out the method's own error."}, "search": ["the learned potential PET-MAD, with D3's dispersion, relaxed 32 placings of 2 pairs of endings, and has a work of separation of 1.52 J/m² for this one", "Sr₂Sn ends, before relaxing and in one cell of its face, in SrSn, Sr at 0.4 Å, Sr at 0.8 Å, Sn at 1.4 Å", "Dy ends, before relaxing and in one cell of its face, in Dy, Dy at 0.5 Å, Dy at 2.7 Å", "the potential has no spin, and was given Y in place of Dy"], "other_endings": ["in the same DFT with Sr₂Sn ending in Sr, Sn at 0.4 Å, Sr at 1.0 Å, Sr₂ at 1.5 Å, which ranks 0.06 J/m² behind: electron barrier 0.05 eV, hole barrier 0.47 eV, dipole +0.53 eV and work of separation 1.47 J/m², with a bare ionisation energy of 3.19 eV for Sr₂Sn and Dy–Sn nearest across (its joined cell's furthest atom, of Sr, moved 1.42 Å; less sure, for charge in r²SCAN's own bands, states deep in a bare slab's gap and a rearranged joined cell)"], "bonding": "shortest distance across 3.07 Å (Dy–Sn, the film's atom first); contacts within 1.17 times their covalent radii and 0.7 Å of both atoms' shortest: Dy–Sn 6.4 per nm² at 3.07–3.61 Å, Dy–Sr 14.3 per nm² at 3.56–4.25 Å", "structure": {"cell_A": [[10.701, 0.0, 0.0], [0.0, 13.112, 0.0], [0.0, 0.0, 51.2]], "symbols": "Sn Sr Sr Sr Sn Sr Sr Sn Sr Sr Sr Sn Sn Sr Sr Sr Sn Sr Sr Sn Sr Sr Sr Sn Sn Sr Sr Sr Sn Sr Sr Sn Sr Sr Sr Sn Sn Sr Sr Sr Sn Sr Sr Sn Sr Sr Sr Sn Sn Sr Sr Sr Sn Sr Sr Sn Sr Sr Sr Sn Sn Sr Sr Sr Sn Sr Sr Sn Sr Sr Sr Sn Sn Sr Sr Sr Sn Sr Sr Sn Sr Sr Sr Sn Sn Sr Sr Sr Sn Sr Sr Sn Sr Sr Sr Sn Dy Dy Dy Dy Dy Dy Dy Dy Dy Dy Dy Dy Dy Dy Dy Dy Dy Dy Dy Dy Dy Dy Dy Dy Dy Dy Dy Dy Dy Dy Dy Dy Dy Dy Dy Dy Dy Dy Dy Dy Dy Dy Dy Dy Dy Dy Dy Dy Dy Dy Dy Dy Dy Dy Dy Dy Dy Dy Dy Dy", "substrate_atoms": 96, "positions_from_the_learned_potential_A": [[1.34, 12.68, 7.08], [4.02, 10.26, 6.84], [1.33, 2.89, 7.42], [4.01, 6.16, 7.5], [1.33, 7.88, 8.18], [4.01, 0.46, 8.63], [1.34, 10.78, 9.74], [4.01, 3.56, 9.86], [1.33, 5.46, 10.53], [4.01, 8.26, 11.02], [1.34, 1.38, 11.29], [4.01, 11.72, 11.44], [1.34, 7.37, 13.3], [4.01, 4.5, 13.4], [1.34, 10.83, 13.68], [4.01, 0.57, 14.12], [1.34, 2.47, 14.68], [4.01, 8.27, 15.07], [1.34, 5.45, 16.13], [4.01, 11.25, 16.51], [1.34, 0.04, 17.08], [4.01, 2.89, 17.52], [1.34, 9.22, 17.79], [4.01, 6.35, 17.89], [1.34, 2.0, 19.75], [4.01, 12.25, 19.85], [1.34, 5.46, 20.13], [4.01, 8.32, 20.56], [1.34, 10.21, 21.13], [4.01, 2.9, 21.51], [1.34, 0.08, 22.58], [4.01, 5.89, 22.96], [1.34, 7.78, 23.53], [4.01, 10.63, 23.96], [1.34, 3.85, 24.24], [4.01, 0.99, 24.34], [1.28, 9.73, 26.27], [3.96, 6.96, 26.33], [1.49, 0.16, 26.53], [4.0, 3.07, 26.93], [1.31, 4.9, 27.61], [4.03, 10.6, 27.79], [1.18, 7.84, 29.21], [4.02, 0.51, 29.16], [1.48, 2.57, 30.07], [4.16, 5.32, 30.17], [1.65, 11.57, 30.4], [4.06, 8.75, 30.6], [6.69, 12.68, 7.08], [9.37, 10.26, 6.84], [6.68, 2.89, 7.42], [9.36, 6.16, 7.5], [6.68, 7.88, 8.18], [9.36, 0.46, 8.63], [6.69, 10.78, 9.74], [9.36, 3.56, 9.86], [6.68, 5.46, 10.53], [9.36, 8.26, 11.02], [6.69, 1.38, 11.29], [9.36, 11.72, 11.44], [6.69, 7.37, 13.3], [9.36, 4.5, 13.4], [6.69, 10.83, 13.68], [9.36, 0.57, 14.12], [6.69, 2.47, 14.68], [9.36, 8.27, 15.07], [6.69, 5.45, 16.13], [9.36, 11.25, 16.51], [6.69, 0.04, 17.08], [9.36, 2.89, 17.52], [6.69, 9.22, 17.79], [9.36, 6.35, 17.89], [6.69, 2.0, 19.75], [9.36, 12.25, 19.85], [6.69, 5.46, 20.13], [9.36, 8.32, 20.56], [6.69, 10.21, 21.13], [9.36, 2.9, 21.51], [6.69, 0.08, 22.58], [9.36, 5.89, 22.96], [6.69, 7.78, 23.53], [9.36, 10.63, 23.96], [6.69, 3.85, 24.24], [9.36, 0.99, 24.34], [6.75, 9.81, 26.17], [9.41, 6.94, 26.25], [6.54, 0.16, 26.48], [9.39, 2.85, 27.1], [6.72, 4.89, 27.6], [9.37, 10.96, 27.94], [6.82, 7.95, 28.97], [9.45, 0.67, 30.01], [6.58, 2.39, 29.98], [9.17, 5.19, 30.16], [6.49, 11.55, 30.45], [9.26, 9.14, 30.86], [0.72, 4.16, 44.36], [0.71, 7.68, 43.96], [9.63, 5.69, 41.77], [9.63, 9.21, 41.31], [0.71, 7.24, 38.96], [9.63, 4.23, 38.51], [9.63, 8.81, 36.24], [0.74, 5.75, 35.83], [9.67, 3.74, 33.54], [9.69, 7.2, 33.18], [2.5, 10.72, 44.36], [2.49, 1.13, 43.96], [0.71, 12.24, 41.77], [0.71, 2.65, 41.31], [2.5, 0.69, 38.96], [0.71, 10.79, 38.51], [0.72, 2.23, 36.19], [2.49, 12.31, 35.67], [0.61, 10.2, 33.53], [0.61, 0.68, 33.09], [7.85, 4.16, 44.36], [7.84, 7.68, 43.96], [6.06, 5.69, 41.77], [6.06, 9.21, 41.31], [7.85, 7.24, 38.96], [6.06, 4.23, 38.51], [6.05, 8.81, 36.11], [7.84, 5.78, 35.77], [6.11, 3.88, 33.44], [6.14, 7.38, 32.86], [9.63, 10.72, 44.36], [9.63, 1.13, 43.96], [7.85, 12.24, 41.77], [7.85, 2.65, 41.31], [9.63, 0.69, 38.96], [7.85, 10.79, 38.51], [7.85, 2.26, 36.16], [9.62, 12.33, 35.79], [7.93, 10.3, 33.56], [7.89, 0.75, 33.0], [4.28, 4.16, 44.36], [4.28, 7.68, 43.96], [2.49, 5.69, 41.77], [2.5, 9.21, 41.31], [4.28, 7.24, 38.96], [2.5, 4.23, 38.51], [2.5, 8.78, 36.13], [4.31, 5.78, 35.7], [2.48, 3.8, 33.51], [2.53, 7.24, 32.98], [6.07, 10.72, 44.36], [6.06, 1.13, 43.96], [4.28, 12.24, 41.77], [4.28, 2.65, 41.31], [6.06, 0.69, 38.96], [4.28, 10.79, 38.51], [4.29, 2.23, 36.09], [6.03, 12.34, 35.65], [4.24, 10.33, 33.35], [4.2, 0.81, 32.66]], "relaxed_positions_A": [[1.34, 12.68, 7.08], [4.02, 10.26, 6.84], [1.33, 2.89, 7.42], [4.01, 6.16, 7.5], [1.33, 7.88, 8.18], [4.01, 0.46, 8.63], [1.34, 10.78, 9.74], [4.01, 3.56, 9.86], [1.33, 5.46, 10.53], [4.01, 8.26, 11.02], [1.34, 1.38, 11.29], [4.01, 11.72, 11.44], [1.34, 7.37, 13.3], [4.01, 4.5, 13.4], [1.34, 10.83, 13.68], [4.01, 0.57, 14.12], [1.34, 2.47, 14.68], [4.01, 8.27, 15.07], [1.34, 5.45, 16.13], [4.01, 11.25, 16.51], [1.34, 0.04, 17.08], [4.01, 2.89, 17.52], [1.34, 9.22, 17.79], [4.01, 6.35, 17.89], [1.34, 2.0, 19.75], [4.01, 12.25, 19.85], [1.34, 5.46, 20.13], [4.01, 8.32, 20.56], [1.34, 10.21, 21.13], [4.01, 2.9, 21.51], [1.34, 0.08, 22.58], [4.01, 5.89, 22.96], [1.34, 7.78, 23.53], [4.01, 10.63, 23.96], [1.34, 3.85, 24.24], [4.01, 0.99, 24.34], [1.28, 9.73, 26.25], [3.98, 6.9, 26.32], [1.49, 0.12, 26.54], [4.01, 3.03, 26.96], [1.31, 4.86, 27.56], [4.02, 10.55, 27.82], [1.22, 7.77, 29.2], [4.01, 0.48, 29.19], [1.5, 2.55, 30.11], [4.15, 5.31, 30.27], [1.61, 11.55, 30.45], [4.05, 8.78, 30.67], [6.69, 12.68, 7.08], [9.37, 10.26, 6.84], [6.68, 2.89, 7.42], [9.36, 6.16, 7.5], [6.68, 7.88, 8.18], [9.36, 0.46, 8.63], [6.69, 10.78, 9.74], [9.36, 3.56, 9.86], [6.68, 5.46, 10.53], [9.36, 8.26, 11.02], [6.69, 1.38, 11.29], [9.36, 11.72, 11.44], [6.69, 7.37, 13.3], [9.36, 4.5, 13.4], [6.69, 10.83, 13.68], [9.36, 0.57, 14.12], [6.69, 2.47, 14.68], [9.36, 8.27, 15.07], [6.69, 5.45, 16.13], [9.36, 11.25, 16.51], [6.69, 0.04, 17.08], [9.36, 2.89, 17.52], [6.69, 9.22, 17.79], [9.36, 6.35, 17.89], [6.69, 2.0, 19.75], [9.36, 12.25, 19.85], [6.69, 5.46, 20.13], [9.36, 8.32, 20.56], [6.69, 10.21, 21.13], [9.36, 2.9, 21.51], [6.69, 0.08, 22.58], [9.36, 5.89, 22.96], [6.69, 7.78, 23.53], [9.36, 10.63, 23.96], [6.69, 3.85, 24.24], [9.36, 0.99, 24.34], [6.76, 9.78, 26.19], [9.4, 6.9, 26.25], [6.53, 0.12, 26.5], [9.38, 2.83, 27.11], [6.73, 4.87, 27.56], [9.37, 10.91, 27.96], [6.82, 7.89, 29.03], [9.43, 0.68, 30.06], [6.55, 2.41, 30.02], [9.19, 5.17, 30.22], [6.48, 11.54, 30.49], [9.33, 9.09, 30.87], [0.71, 4.1, 44.27], [0.71, 7.63, 43.86], [9.62, 5.63, 41.68], [9.63, 9.15, 41.21], [0.71, 7.19, 38.86], [9.63, 4.17, 38.41], [9.61, 8.82, 36.23], [0.73, 5.75, 35.84], [9.66, 3.75, 33.65], [9.66, 7.21, 33.28], [2.5, 10.66, 44.27], [2.49, 1.07, 43.86], [0.71, 12.19, 41.68], [0.71, 2.59, 41.21], [2.49, 0.63, 38.86], [0.71, 10.73, 38.41], [0.73, 2.21, 36.19], [2.48, 12.29, 35.64], [0.6, 10.2, 33.58], [0.6, 0.71, 33.15], [7.85, 4.1, 44.27], [7.84, 7.63, 43.86], [6.06, 5.63, 41.68], [6.06, 9.15, 41.21], [7.84, 7.19, 38.86], [6.06, 4.17, 38.41], [6.04, 8.79, 36.06], [7.83, 5.76, 35.79], [6.09, 3.91, 33.5], [6.14, 7.42, 32.94], [9.63, 10.66, 44.27], [9.62, 1.07, 43.86], [7.84, 12.19, 41.68], [7.84, 2.59, 41.21], [9.63, 0.63, 38.86], [7.84, 10.73, 38.41], [7.83, 2.23, 36.15], [9.62, 12.33, 35.77], [7.98, 10.32, 33.55], [7.87, 0.82, 33.03], [4.28, 4.1, 44.27], [4.27, 7.63, 43.86], [2.49, 5.63, 41.68], [2.49, 9.15, 41.21], [4.28, 7.19, 38.86], [2.49, 4.17, 38.41], [2.51, 8.78, 36.11], [4.3, 5.78, 35.7], [2.45, 3.85, 33.58], [2.5, 7.32, 33.06], [6.06, 10.66, 44.27], [6.06, 1.07, 43.86], [4.27, 12.19, 41.68], [4.28, 2.59, 41.21], [6.06, 0.63, 38.86], [4.28, 10.73, 38.41], [4.29, 2.19, 36.04], [6.05, 12.32, 35.61], [4.23, 10.36, 33.39], [4.19, 0.93, 32.73]], "largest_force_eV_per_A": 0.025}, "notes_on_the_results": {"warnings": ["The Fermi level has reached r²SCAN's own conduction band, whose carriers hold it back, so the barriers are less sure. The edges are read just behind the relaxed atoms."]}, "run_times": ["structure search with the learned potential PET-MAD and D3 (156 atoms): 170 s on 16 vCPUs (Intel Xeon).", "r²SCAN+rVV10 potentials and edges of a bulk crystal in our DFT code (12 atoms): 5 s on 16 vCPUs (AMD EPYC).", "HSE06 band edges of a bulk crystal in our DFT code (12 atoms): 15 s on 16 vCPUs (Intel Xeon).", "r²SCAN+rVV10 relaxation of a slab in our DFT code, 5 runs (60 to 156 atoms): 111 to 1,599 s each on 16 vCPUs (AMD EPYC).", "r²SCAN+rVV10 single point of a slab in our DFT code, 4 runs (96 to 156 atoms): 92 to 1,256 s each on 60 vCPUs (AMD EPYC, Intel Xeon).", "r²SCAN+rVV10 single point of a slab in our DFT code (60 atoms): 189 s on 16 vCPUs (AMD EPYC)."]}